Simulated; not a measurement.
{"series": "Ordered monolayers: R = butyl; diamond(111), with one H on each top C atom; 3.65 molecules per nm²", "what_changes": "the head", "about": "These values are gathered from the members' own records, and the series may have further members that aren't given here. A pair of members is compared in the methods that have both. The methods disagree on it if two put it in opposite orders, each by more than any stated margin, and it's otherwise too close to tell if one is within that margin. Signs are counted likewise. A percentage is null where the mean size is within the margin. Agreement between methods doesn't show that they're right.", "quantities": [{"quantity": "the energy of the equation, per molecule, in eV", "methods_and_checks": ["Plane-wave PAW DFT in VASP 6.6.1, at 0 K with no vibrations. rev-vdW-DF2 relaxed the structures, and r²SCAN+rVV10, optB88-vdW and BEEF-vdW are single points on those. These calculations missed our marks against measured monolayers, as their changes of work function are off by 69 to 87%, mostly too negative, and their energies are unchecked. A second, harder search of 55 random layers found a packing over 0.1 eV lower for 3 of them, by up to 0.3 eV (16%). It moved their changes of work function, which depend strongly on the packing, by about 0.14 eV (12%) on average, and by up to 1.6 eV."], "members": [{"member": "C–H* + R–CH=CH₂ → C–CH₂CH₂R*", "rev-vdW-DF2": -0.6, "r²SCAN+rVV10": -0.66, "optB88-vdW": -0.72, "BEEF-vdW": -0.18}, {"member": "C–H* + R–C≡CH → C–CH=CHR*", "rev-vdW-DF2": -1.48, "r²SCAN+rVV10": -1.55, "optB88-vdW": -1.58, "BEEF-vdW": -1.12}], "agreement": {"margin": 0.1, "all methods": {"on_each_member's_sign": {"agree": 2, "disagree": 0}, "on_each_pair's_order": {"agree": 1, "disagree": 0}}, "r²SCAN+rVV10 against rev-vdW-DF2": {"on_each_member's_sign": {"agree": 2, "disagree": 0}, "on_each_pair's_order": {"agree": 1, "disagree": 0}, "mean_difference": -0.065, "mean_absolute_difference_as_percent_of_the_mean_size": 6.3, "mean_absolute_difference_in_changes_between_members_as_percent_of_their_mean_size": 1.1}, "optB88-vdW against rev-vdW-DF2": {"on_each_member's_sign": {"agree": 2, "disagree": 0}, "on_each_pair's_order": {"agree": 1, "disagree": 0}, "mean_difference": -0.11, "mean_absolute_difference_as_percent_of_the_mean_size": 10.6, "mean_absolute_difference_in_changes_between_members_as_percent_of_their_mean_size": 2.3}, "BEEF-vdW against rev-vdW-DF2": {"on_each_member's_sign": {"agree": 2, "disagree": 0}, "on_each_pair's_order": {"agree": 1, "disagree": 0}, "mean_difference": 0.39, "mean_absolute_difference_as_percent_of_the_mean_size": 37.5, "mean_absolute_difference_in_changes_between_members_as_percent_of_their_mean_size": 6.8}}}, {"quantity": "the change of work function, in eV", "methods_and_checks": ["Plane-wave PAW DFT in VASP 6.6.1, at 0 K with no vibrations. rev-vdW-DF2 relaxed the structures, and r²SCAN+rVV10, optB88-vdW and BEEF-vdW are single points on those. These calculations missed our marks against measured monolayers, as their changes of work function are off by 69 to 87%, mostly too negative, and their energies are unchecked. A second, harder search of 55 random layers found a packing over 0.1 eV lower for 3 of them, by up to 0.3 eV (16%). It moved their changes of work function, which depend strongly on the packing, by about 0.14 eV (12%) on average, and by up to 1.6 eV."], "members": [{"member": "C–H* + R–CH=CH₂ → C–CH₂CH₂R*", "rev-vdW-DF2": -0.29, "r²SCAN+rVV10": -0.25, "optB88-vdW": -0.28, "BEEF-vdW": -0.29}, {"member": "C–H* + R–C≡CH → C–CH=CHR*", "rev-vdW-DF2": -0.47, "r²SCAN+rVV10": -0.43, "optB88-vdW": -0.44, "BEEF-vdW": -0.44}], "agreement": {"margin": 0.3, "all methods": {"on_each_member's_sign": {"agree": 1, "disagree": 0, "too_close_to_tell": 1}, "on_each_pair's_order": {"agree": 0, "disagree": 0, "too_close_to_tell": 1}}, "r²SCAN+rVV10 against rev-vdW-DF2": {"on_each_member's_sign": {"agree": 1, "disagree": 0, "too_close_to_tell": 1}, "on_each_pair's_order": {"agree": 0, "disagree": 0, "too_close_to_tell": 1}, "mean_difference": 0.04, "mean_absolute_difference_as_percent_of_the_mean_size": 10.5, "mean_absolute_difference_in_changes_between_members_as_percent_of_their_mean_size": null}, "optB88-vdW against rev-vdW-DF2": {"on_each_member's_sign": {"agree": 1, "disagree": 0, "too_close_to_tell": 1}, "on_each_pair's_order": {"agree": 0, "disagree": 0, "too_close_to_tell": 1}, "mean_difference": 0.02, "mean_absolute_difference_as_percent_of_the_mean_size": 5.3, "mean_absolute_difference_in_changes_between_members_as_percent_of_their_mean_size": null}, "BEEF-vdW against rev-vdW-DF2": {"on_each_member's_sign": {"agree": 1, "disagree": 0, "too_close_to_tell": 1}, "on_each_pair's_order": {"agree": 0, "disagree": 0, "too_close_to_tell": 1}, "mean_difference": 0.015, "mean_absolute_difference_as_percent_of_the_mean_size": 3.9, "mean_absolute_difference_in_changes_between_members_as_percent_of_their_mean_size": null}}}]}